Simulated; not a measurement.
{"material": "F-43m DyNiSb(110) on Pnma YScO₃(100)", "family": "junctions of semiconductors and insulators", "design": {"substrate": "YScO3", "film": "DyNiSb", "fit": 1}, "method": "One abrupt interface between two stoichiometric slabs in vacuum, at 0 K, with the film strained to the substrate. Indices are on the axes of each space group's standard setting. Each crystal was relaxed beforehand in r²SCAN+rVV10 in VASP. The learned potential PET-MAD ranked its faces and endings, and with D3 chose the arrangement, and but for magnetic metals and some other magnets set the film's thinning and inner displacements and each slab's far face, which DFT holds as they are. r²SCAN+rVV10 in our DFT code (PAW, 480 eV, dipole correction) relaxed up to 6 Å on each side of the interface, and the same atoms of each slab alone, for up to three pairs of endings. The values are those of the pair with the highest work of separation less the cost of its two cuts, which is the potential's less what the bare slabs gain in DFT. Band edges are those of the unstrained bulk crystals in HSE06, plus any spin–orbit shift from r²SCAN in VASP, lined up by the atoms' potentials in each slab's middle, and followed to the interface along any field there.", "check_against_measurements": {"summary": "The valence offsets were compared with published measurements on 103 pairs, whatever face was measured, and the conduction offsets on 40, many of them derived from measured gaps. They were 0.91 and 0.93 eV off (root mean square). Half of the valence offsets were within 0.38 eV, but 19 missed by over 1 eV, and the worst by 3.9 eV. Sorted afterwards, those with a face that is said to be made neutral by a partly filled plane, or with a warning of a field, did no better than predicting no change, and those with a gap of over 6 eV were about 1.2 eV off. The work and the dipole are unchecked. About a fifth of the library was added after this comparison: most of its magnets, ordered alloys and semimetals, every crystal of over 24 atoms, and those with Pr, Nd or a noble gas.", "properties": {"valence offset": {"bar": "missed, with a mean error in a change of 0.92 eV, against a bar of 0.35 and 1.76 for predicting no change", "least_change_taken_as_resolved": "0.95 eV"}, "conduction offset": {"bar": "missed, with a mean error in a change of 0.70 eV, against a bar of 0.35 and 1.42 for predicting no change", "least_change_taken_as_resolved": "0.95 eV"}}}, "known_limit": "Where our DFT code holds a lanthanide's 4f shell in the core, it uses pslibrary's PAW files with an added f projector. That projector was set by agreement with VASP, so a repeat in VASP isn't wholly independent.", "warnings": ["The 4f electrons of Dy are held in the core, as for a trivalent atom, by pslibrary's PAW files with an added f projector that was set by agreement with VASP.", "Nothing tests how far the two crystals would react in time, or whether this interface could be grown. Other faces, endings or oxygen contents can give very different values."], "caution": "Some of these results are doubtful; see the notes after them.", "substrate": {"formula": "YScO3", "space_group": "Pnma", "lattice_lengths_A": [5.715, 7.888, 5.417], "face": "(100)", "cells_in_the_ending": 1, "outer_planes_before_relaxing": "O₂, YO at 0.8 Å, Sc₂ at 1.1 Å, YO at 1.4 Å", "on_the_relaxed_bare_face": "each element's outermost atom lies at a depth of 0.0 Å for O, 0.7 Å for Y and 0.9 Å for Sc", "hse06_gap_eV": 6.3, "r2scan_rvv10_gap_without_spin_orbit_coupling_eV": 5.03, "spin_orbit_coupling_included": true, "bare_ionisation_energy_eV": 7.09, "bare_electron_affinity_eV": 0.79}, "film": {"formula": "DyNiSb", "space_group": "F-43m", "lattice_lengths_A": [6.294, 6.294, 6.294], "face": "(110)", "cells_in_the_ending": 1, "outer_planes_before_relaxing": "DyNiSb, DyNiSb at 2.2 Å", "on_the_relaxed_bare_face": "each element's outermost atom lies at a depth of 0.0 Å for Sb, 0.1 Å for Dy and 0.3 Å for Ni", "note": "The lattice lengths are the unstrained crystal's, and the bare levels the strained film's.", "hse06_gap_eV": 0.43, "r2scan_rvv10_gap_without_spin_orbit_coupling_eV": 0.41, "spin_orbit_coupling_included": true, "bare_ionisation_energy_eV": 3.88, "bare_electron_affinity_eV": 3.45}, "fit": "3 cells of DyNiSb(110) on 2 of YScO₃(100), with [1-1-2] along [010], in 85.5 Å² and 230 atoms; the film is strained by +2.3% and −0.6% in the plane and −0.4% along its normal", "values": {"valence_offset_eV": 3.77, "conduction_offset_eV": -2.1, "work_of_separation_J_per_m2": 1.29, "shortest_distance_across_A": 1.99, "interface_dipole_eV": 0.56, "alignment": "straddling (type I), with the lower conduction edge in DyNiSb and the higher valence edge in DyNiSb"}, "standard_errors": {}, "definitions": {"valence_offset_eV": "The film's valence edge less the substrate's.", "conduction_offset_eV": "The film's conduction edge less the substrate's.", "work_of_separation_J_per_m2": "The energy to part the interface into two relaxed slabs, with the film still strained.", "shortest_distance_across_A": "The shortest distance between an atom of the substrate and one of the film.", "interface_dipole_eV": "How far joining raises the film's levels against the substrate's, from where a common vacuum level puts them."}, "search": ["the learned potential PET-MAD, with D3's dispersion, relaxed 32 placings, and has a work of separation of 1.35 J/m² for this one", "YScO₃ ends, before relaxing and in one cell of its face, in O₂, YO at 0.8 Å, Sc₂ at 1.1 Å, YO at 1.4 Å", "DyNiSb ends, before relaxing and in one cell of its face, in DyNiSb, DyNiSb at 2.2 Å", "the potential has no spin, and was given Y in place of Dy"], "other_endings": [], "bonding": "shortest distance across 1.99 Å (Ni–O, the film's atom first); contacts within 1.17 times their covalent radii and 0.7 Å of both atoms' shortest: Ni–O 2.3 per nm² at 1.99–2.19 Å, Dy–O 4.7 per nm² at 2.17–2.36 Å, Sb–Sc 1.2 per nm² at 3.03 Å, Sb–Y 2.3 per nm² at 3.11–3.26 Å, Ni–Y 1.2 per nm² at 3.27 Å, Ni–Sc 1.2 per nm² at 3.41 Å", "structure": {"cell_A": [[0.0, 7.888, 0.0], [-10.834, 0.0, 0.0], [0.0, 0.0, 56.0]], "symbols": "O O Y O Sc Sc O Y O O O O Y O Sc Sc O Y O O O O Y O Sc Sc O Y O O O O Y O Sc Sc O Y O O O O Y O Sc Sc O Y O O O O Y O Sc Sc O Y O O O O Y O Sc Sc O Y O O O O Y O Sc Sc O Y O O O O Y O Sc Sc O Y O O O O Y O Sc Sc O Y O O O O Y O Sc Sc O Y O O O O Y O Sc Sc O Y O O O O Y O Sc Sc O Y O O O O Y O Sc Sc O Y O O Dy Ni Sb Dy Ni Sb Dy Ni Sb Dy Ni Sb Dy Ni Sb Dy Ni Sb Dy Ni Sb Dy Ni Sb Dy Ni Sb Dy Ni Sb Dy Ni Sb Dy Ni Sb Dy Ni Sb Dy Ni Sb Dy Ni Sb Dy Ni Sb Dy Ni Sb Dy Ni Sb Dy Ni Sb Dy Ni Sb Dy Ni Sb Dy Ni Sb Dy Ni Sb Dy Ni Sb Dy Ni Sb Dy Ni Sb Dy Ni Sb Dy Ni Sb Dy Ni Sb Dy Ni Sb", "substrate_atoms": 140, "positions_from_the_learned_potential_A": [[-1.98, 3.81, 7.55], [-1.98, 0.14, 7.55], [-2.62, 5.92, 8.23], [-4.84, 1.97, 8.0], [-5.59, 0.12, 8.41], [-5.59, 3.83, 8.41], [-0.51, 5.92, 8.56], [-2.76, 1.98, 8.56], [-3.84, 4.49, 9.51], [-3.84, 7.35, 9.51], [-1.02, 3.44, 10.16], [-1.02, 0.51, 10.16], [-5.27, 5.92, 10.82], [-3.43, 1.97, 10.83], [-2.74, 0.02, 11.19], [-2.74, 3.92, 11.19], [-2.03, 5.92, 11.44], [-0.11, 1.97, 11.58], [-4.37, 4.48, 12.34], [-4.37, 7.35, 12.34], [-1.68, 3.41, 12.95], [-1.68, 0.53, 12.95], [-2.81, 5.92, 13.69], [-4.71, 1.97, 13.73], [-5.42, 0.0, 14.05], [-5.42, 3.94, 14.05], [-0.7, 5.92, 14.38], [-2.61, 1.97, 14.42], [-3.73, 4.48, 15.15], [-3.73, 7.36, 15.15], [-1.03, 3.41, 15.81], [-1.03, 0.53, 15.81], [-5.31, 5.92, 16.55], [-3.41, 1.97, 16.58], [-2.71, 0.0, 16.91], [-2.71, 3.94, 16.91], [-2.01, 5.92, 17.24], [-0.1, 1.97, 17.27], [-4.39, 4.48, 18.01], [-4.39, 7.36, 18.01], [-1.68, 3.41, 18.66], [-1.68, 0.53, 18.66], [-2.81, 5.92, 19.4], [-4.71, 1.97, 19.44], [-5.42, 0.0, 19.77], [-5.42, 3.94, 19.77], [-0.7, 5.92, 20.09], [-2.61, 1.97, 20.13], [-3.73, 4.48, 20.87], [-3.73, 7.36, 20.87], [-1.01, 3.39, 21.53], [-1.04, 0.5, 21.51], [-5.34, 5.83, 22.26], [-3.37, 1.95, 22.31], [-2.7, 7.87, 22.54], [-2.66, 3.92, 22.65], [-1.99, 5.89, 22.92], [-0.13, 1.88, 22.98], [-4.32, 4.5, 23.78], [-4.38, 7.37, 23.62], [-1.7, 3.24, 24.38], [-1.74, 0.25, 24.52], [-2.87, 6.13, 25.01], [-4.74, 2.08, 25.15], [-5.45, 7.87, 25.2], [-5.21, 4.08, 25.62], [-0.83, 5.76, 25.98], [-2.69, 1.74, 25.88], [-3.56, 4.88, 26.66], [-3.85, 7.73, 26.48], [-7.4, 3.81, 7.55], [-7.4, 0.14, 7.55], [-8.04, 5.92, 8.23], [-10.26, 1.97, 8.0], [-0.17, 0.12, 8.41], [-0.17, 3.83, 8.41], [-5.92, 5.92, 8.56], [-8.18, 1.98, 8.56], [-9.26, 4.49, 9.51], [-9.26, 7.35, 9.51], [-6.43, 3.44, 10.16], [-6.43, 0.51, 10.16], [-10.69, 5.92, 10.82], [-8.84, 1.97, 10.83], [-8.16, 0.02, 11.19], [-8.16, 3.92, 11.19], [-7.45, 5.92, 11.44], [-5.53, 1.97, 11.58], [-9.79, 4.48, 12.34], [-9.79, 7.35, 12.34], [-7.1, 3.41, 12.95], [-7.1, 0.53, 12.95], [-8.23, 5.92, 13.69], [-10.13, 1.97, 13.73], [0.0, 0.0, 14.05], [0.0, 3.94, 14.05], [-6.12, 5.92, 14.38], [-8.02, 1.97, 14.42], [-9.15, 4.48, 15.15], [-9.15, 7.36, 15.15], [-6.44, 3.41, 15.81], [-6.44, 0.53, 15.81], [-10.73, 5.92, 16.55], [-8.83, 1.97, 16.58], [-8.13, 0.0, 16.91], [-8.13, 3.94, 16.91], [-7.42, 5.92, 17.24], [-5.52, 1.97, 17.27], [-9.81, 4.48, 18.01], [-9.81, 7.36, 18.01], [-7.1, 3.41, 18.66], [-7.1, 0.53, 18.66], [-8.23, 5.92, 19.4], [-10.13, 1.97, 19.44], [0.0, 0.0, 19.77], [0.0, 3.94, 19.77], [-6.12, 5.92, 20.09], [-8.02, 1.97, 20.13], [-9.15, 4.48, 20.87], [-9.15, 7.36, 20.87], [-6.43, 3.54, 21.57], [-6.49, 0.63, 21.44], [-10.72, 5.91, 22.23], [-8.81, 2.02, 22.45], [-8.1, 7.85, 22.59], [-8.15, 4.0, 22.63], [-7.46, 5.94, 23.0], [-5.5, 2.09, 22.95], [-9.84, 4.47, 23.79], [-9.91, 7.44, 23.63], [-7.03, 3.57, 24.47], [-6.93, 0.73, 24.1], [-8.07, 5.58, 25.34], [-10.41, 1.81, 25.16], [-10.71, 7.67, 25.5], [-0.09, 3.89, 25.45], [-5.97, 5.99, 25.53], [-8.27, 1.9, 25.36], [-9.1, 3.81, 26.37], [-8.69, 7.61, 26.13], [-1.83, 1.36, 48.39], [-0.99, 6.55, 48.19], [-3.64, 6.66, 48.45], [-1.86, 5.26, 46.15], [-0.98, 2.64, 46.16], [-3.66, 2.66, 46.17], [-1.85, 1.33, 43.93], [-4.58, 1.35, 43.93], [-3.67, 6.59, 43.92], [-1.85, 5.27, 41.71], [-0.96, 2.66, 41.71], [-0.05, 0.02, 41.71], [-1.85, 1.33, 39.49], [-0.96, 6.61, 39.49], [-3.67, 6.59, 39.49], [-1.85, 5.27, 37.28], [-0.96, 2.66, 37.28], [-0.05, 0.02, 37.28], [-1.85, 1.33, 35.06], [-0.96, 6.61, 35.06], [-3.67, 6.59, 35.06], [-1.85, 5.27, 32.85], [-0.96, 2.69, 32.88], [-0.04, 7.88, 32.83], [-1.86, 1.35, 30.73], [-0.95, 6.61, 30.6], [-3.59, 6.53, 30.61], [-1.79, 5.32, 28.08], [-1.06, 2.74, 28.51], [-0.17, 0.28, 28.47], [-5.44, 3.99, 48.39], [-4.6, 1.29, 48.19], [-7.25, 1.4, 48.45], [-5.47, 0.01, 46.15], [-4.59, 5.27, 46.16], [-7.27, 5.29, 46.17], [-5.47, 3.96, 43.93], [-8.19, 3.98, 43.93], [-7.28, 1.33, 43.92], [-5.47, 0.01, 41.71], [-4.58, 5.29, 41.71], [-3.67, 2.65, 41.71], [-5.47, 3.96, 39.49], [-4.58, 1.35, 39.49], [-7.28, 1.33, 39.49], [-5.47, 0.01, 37.28], [-4.58, 5.29, 37.28], [-3.67, 2.65, 37.28], [-5.47, 3.96, 35.06], [-4.58, 1.35, 35.06], [-7.28, 1.33, 35.06], [-5.49, 7.87, 32.83], [-4.57, 5.3, 32.87], [-3.69, 2.62, 32.89], [-5.48, 3.95, 30.7], [-4.59, 1.26, 30.68], [-7.26, 1.34, 30.45], [-5.13, 7.81, 28.32], [-4.5, 5.11, 28.48], [-3.65, 2.67, 28.67], [-9.05, 6.62, 48.39], [-8.21, 3.92, 48.19], [-0.03, 4.03, 48.45], [-9.08, 2.63, 46.15], [-8.2, 0.01, 46.16], [-0.05, 0.03, 46.17], [-9.08, 6.59, 43.93], [-0.96, 6.61, 43.93], [-0.05, 3.96, 43.92], [-9.08, 2.64, 41.71], [-8.19, 0.03, 41.71], [-7.28, 5.28, 41.71], [-9.08, 6.59, 39.49], [-8.19, 3.98, 39.49], [-0.05, 3.96, 39.49], [-9.08, 2.64, 37.28], [-8.19, 0.03, 37.28], [-7.28, 5.28, 37.28], [-9.08, 6.59, 35.06], [-8.19, 3.98, 35.06], [-0.05, 3.96, 35.06], [-9.08, 2.64, 32.8], [-8.2, 0.02, 32.79], [-7.31, 5.28, 32.85], [-9.04, 6.67, 30.47], [-8.21, 4.04, 30.65], [-0.09, 4.07, 30.6], [-9.16, 2.93, 28.36], [-8.12, 0.22, 27.93], [-7.09, 5.33, 28.49]], "relaxed_positions_A": [[-1.98, 3.81, 7.55], [-1.98, 0.14, 7.55], [-2.62, 5.92, 8.23], [-4.84, 1.97, 8.0], [-5.59, 0.12, 8.41], [-5.59, 3.83, 8.41], [-0.51, 5.92, 8.56], [-2.76, 1.98, 8.56], [-3.84, 4.49, 9.51], [-3.84, 7.35, 9.51], [-1.02, 3.44, 10.16], [-1.02, 0.51, 10.16], [-5.27, 5.92, 10.82], [-3.43, 1.97, 10.83], [-2.74, 0.02, 11.19], [-2.74, 3.92, 11.19], [-2.03, 5.92, 11.44], [-0.11, 1.97, 11.58], [-4.37, 4.48, 12.34], [-4.37, 7.35, 12.34], [-1.68, 3.41, 12.95], [-1.68, 0.53, 12.95], [-2.81, 5.92, 13.69], [-4.71, 1.97, 13.73], [-5.42, 0.0, 14.05], [-5.42, 3.94, 14.05], [-0.7, 5.92, 14.38], [-2.61, 1.97, 14.42], [-3.73, 4.48, 15.15], [-3.73, 7.36, 15.15], [-1.03, 3.41, 15.81], [-1.03, 0.53, 15.81], [-5.31, 5.92, 16.55], [-3.41, 1.97, 16.58], [-2.71, 0.0, 16.91], [-2.71, 3.94, 16.91], [-2.01, 5.92, 17.24], [-0.1, 1.97, 17.27], [-4.39, 4.48, 18.01], [-4.39, 7.36, 18.01], [-1.68, 3.41, 18.66], [-1.68, 0.53, 18.66], [-2.81, 5.92, 19.4], [-4.71, 1.97, 19.44], [-5.42, 0.0, 19.77], [-5.42, 3.94, 19.77], [-0.7, 5.92, 20.09], [-2.61, 1.97, 20.13], [-3.73, 4.48, 20.87], [-3.73, 7.36, 20.87], [-1.0, 3.39, 21.52], [-1.05, 0.52, 21.48], [-5.35, 5.83, 22.28], [-3.37, 1.96, 22.3], [-2.7, 7.87, 22.55], [-2.65, 3.92, 22.66], [-1.98, 5.89, 22.91], [-0.12, 1.86, 23.0], [-4.32, 4.48, 23.76], [-4.38, 7.38, 23.62], [-1.68, 3.24, 24.38], [-1.74, 0.27, 24.5], [-2.85, 6.13, 25.01], [-4.72, 2.08, 25.15], [-5.44, 7.87, 25.23], [-5.19, 4.07, 25.63], [-0.82, 5.77, 25.98], [-2.69, 1.75, 25.87], [-3.53, 4.82, 26.6], [-3.82, 7.74, 26.49], [-7.4, 3.81, 7.55], [-7.4, 0.14, 7.55], [-8.04, 5.92, 8.23], [-10.26, 1.97, 8.0], [-0.17, 0.12, 8.41], [-0.17, 3.83, 8.41], [-5.92, 5.92, 8.56], [-8.18, 1.98, 8.56], [-9.26, 4.49, 9.51], [-9.26, 7.35, 9.51], [-6.43, 3.44, 10.16], [-6.43, 0.51, 10.16], [-10.69, 5.92, 10.82], [-8.84, 1.97, 10.83], [-8.16, 0.02, 11.19], [-8.16, 3.92, 11.19], [-7.45, 5.92, 11.44], [-5.53, 1.97, 11.58], [-9.79, 4.48, 12.34], [-9.79, 7.35, 12.34], [-7.1, 3.41, 12.95], [-7.1, 0.53, 12.95], [-8.23, 5.92, 13.69], [-10.13, 1.97, 13.73], [0.0, 0.0, 14.05], [0.0, 3.94, 14.05], [-6.12, 5.92, 14.38], [-8.02, 1.97, 14.42], [-9.15, 4.48, 15.15], [-9.15, 7.36, 15.15], [-6.44, 3.41, 15.81], [-6.44, 0.53, 15.81], [-10.73, 5.92, 16.55], [-8.83, 1.97, 16.58], [-8.13, 0.0, 16.91], [-8.13, 3.94, 16.91], [-7.42, 5.92, 17.24], [-5.52, 1.97, 17.27], [-9.81, 4.48, 18.01], [-9.81, 7.36, 18.01], [-7.1, 3.41, 18.66], [-7.1, 0.53, 18.66], [-8.23, 5.92, 19.4], [-10.13, 1.97, 19.44], [0.0, 0.0, 19.77], [0.0, 3.94, 19.77], [-6.12, 5.92, 20.09], [-8.02, 1.97, 20.13], [-9.15, 4.48, 20.87], [-9.15, 7.36, 20.87], [-6.44, 3.54, 21.56], [-6.49, 0.63, 21.44], [-10.71, 5.91, 22.24], [-8.82, 2.01, 22.4], [-8.11, 7.86, 22.6], [-8.15, 3.99, 22.65], [-7.48, 5.94, 22.98], [-5.5, 2.1, 22.97], [-9.83, 4.48, 23.81], [-9.94, 7.49, 23.59], [-7.03, 3.55, 24.45], [-6.93, 0.73, 24.11], [-8.05, 5.55, 25.37], [-10.39, 1.81, 25.18], [-10.7, 7.66, 25.5], [-0.07, 3.89, 25.47], [-5.94, 5.98, 25.48], [-8.23, 1.87, 25.44], [-9.09, 3.79, 26.41], [-8.71, 7.57, 26.09], [-1.83, 1.36, 48.35], [-0.99, 6.54, 48.15], [-3.64, 6.65, 48.41], [-1.86, 5.26, 46.11], [-0.98, 2.63, 46.12], [-3.66, 2.65, 46.13], [-1.86, 1.32, 43.89], [-4.58, 1.34, 43.89], [-3.67, 6.59, 43.89], [-1.86, 5.27, 41.67], [-0.97, 2.66, 41.67], [-0.06, 0.01, 41.67], [-1.86, 1.32, 39.46], [-0.97, 6.6, 39.46], [-3.67, 6.59, 39.46], [-1.86, 5.27, 37.24], [-0.97, 2.66, 37.24], [-0.06, 0.01, 37.24], [-1.86, 1.32, 35.02], [-0.97, 6.6, 35.02], [-3.67, 6.59, 35.02], [-1.86, 5.26, 32.83], [-0.95, 2.68, 32.86], [-0.03, 7.88, 32.81], [-1.87, 1.3, 30.73], [-0.96, 6.58, 30.6], [-3.6, 6.51, 30.6], [-1.82, 5.3, 28.07], [-1.05, 2.72, 28.53], [-0.13, 0.25, 28.48], [-5.44, 3.99, 48.35], [-4.61, 1.28, 48.15], [-7.25, 1.39, 48.41], [-5.47, -0.0, 46.11], [-4.59, 5.26, 46.12], [-7.28, 5.28, 46.13], [-5.47, 3.95, 43.89], [-8.19, 3.97, 43.89], [-7.28, 1.33, 43.89], [-5.47, 0.01, 41.67], [-4.58, 5.29, 41.67], [-3.67, 2.64, 41.67], [-5.47, 3.95, 39.46], [-4.58, 1.34, 39.46], [-7.28, 1.33, 39.46], [-5.47, 0.01, 37.24], [-4.58, 5.29, 37.24], [-3.67, 2.64, 37.24], [-5.47, 3.95, 35.02], [-4.58, 1.34, 35.02], [-7.28, 1.33, 35.02], [-5.49, 7.87, 32.8], [-4.57, 5.29, 32.85], [-3.68, 2.63, 32.86], [-5.49, 3.93, 30.71], [-4.59, 1.26, 30.66], [-7.25, 1.33, 30.45], [-5.14, 7.84, 28.32], [-4.52, 5.09, 28.54], [-3.62, 2.68, 28.69], [-9.05, 6.61, 48.35], [-8.22, 3.91, 48.15], [-0.03, 4.02, 48.41], [-9.08, 2.63, 46.11], [-8.2, 0.0, 46.12], [-0.05, 0.02, 46.13], [-9.08, 6.58, 43.89], [-0.97, 6.6, 43.89], [-0.06, 3.96, 43.89], [-9.08, 2.64, 41.67], [-8.19, 0.03, 41.67], [-7.28, 5.27, 41.67], [-9.08, 6.58, 39.46], [-8.19, 3.97, 39.46], [-0.06, 3.96, 39.46], [-9.08, 2.64, 37.24], [-8.19, 0.03, 37.24], [-7.28, 5.27, 37.24], [-9.08, 6.58, 35.02], [-8.19, 3.97, 35.02], [-0.06, 3.96, 35.02], [-9.08, 2.63, 32.77], [-8.2, 0.02, 32.77], [-7.32, 5.29, 32.82], [-9.05, 6.64, 30.47], [-8.21, 4.03, 30.63], [-0.09, 4.06, 30.59], [-9.15, 2.88, 28.38], [-8.11, 0.17, 27.92], [-7.08, 5.35, 28.48]], "largest_force_eV_per_A": 0.069}, "notes_on_the_results": {"warnings": ["The joined cell has next to no gap in r²SCAN, so the offsets depend on how the states there are filled."]}, "run_times": ["structure search with the learned potential PET-MAD and D3 (230 atoms): 415 s on 16 vCPUs (AMD EPYC).", "r²SCAN+rVV10 potentials and edges of a bulk crystal in our DFT code, 2 runs (3 to 20 atoms): 6 to 13 s each on 16 vCPUs (AMD EPYC).", "HSE06 band edges of a bulk crystal in our DFT code (20 atoms): 14 s on 60 vCPUs (AMD EPYC).", "HSE06 band edges of a bulk crystal in our DFT code (3 atoms): 20 s on 16 vCPUs (AMD EPYC).", "r²SCAN+rVV10 relaxation of a slab in our DFT code, 3 runs (90 to 230 atoms): 63 to 1,250 s each on 16 vCPUs (AMD EPYC, Intel Xeon).", "r²SCAN+rVV10 single point of a slab in our DFT code, 3 runs (90 to 230 atoms): 48 to 471 s each on 16 vCPUs (AMD EPYC, Intel Xeon)."]}